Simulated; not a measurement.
{"reaction": "Mo((CH3)3CN)2Cl2 + SiH4 → Mo((CH3)3CNH)((CH3)3CN)(SiH3)Cl2", "what": "Addition in the gas: the H–SiH3 bond of SiH4 adds across Mo=(CH3)3CN, with SiH3 going to Mo.", "abbreviations": {"(CH3)3CN": "tert-butylimido, bound by N"}, "about": "One reaction of two uncharged molecules in the gas. The first is a precursor for atomic layer or chemical vapour deposition, a fragment of one or the product of its earlier exchanges, and the other a co-reactant, etchant, by-product or radical that it may meet. Such reactions run where doses overlap, and are only analogues of those on a surface. The reaction was listed by rule, so the same pair may react faster in another way, and its molecules may never have been made. Each is taken as a monomer, though some, such as BH3 and many of Al's, dimerise. Formulas show which atoms are joined, and no multiple bonds.", "method": {"program": "PySCF 2.15.1, in Gaussian basis sets with density fitting. Elements beyond Kr have scalar-relativistic core potentials, and lighter ones no relativity.", "search": "The learned potential OrbMol-v2 searched each molecule's shapes, conformers and spins. It sought the path from random guesses with the bonds half made, and by drawing the free molecules together, and followed each saddle down on both sides. Isomers of one complex are taken to interconvert freely.", "structures": "The lowest few forms of each molecule and the lowest path's saddles were relaxed in ωB97X-D3(BJ), in def2-TZVP with def2-SVP on C and H. So were that path's intermediates, and the reactants' complex and the deepest one where the potential binds them by over 34 kJ/mol, in one whole spin. That functional also gave the harmonic vibrations (by finite differences), the dipoles, the Mayer bond orders and the Hirshfeld charges, whose free atoms are spherical, spin-restricted Hartree–Fock ones.", "energies": "Single points on those structures in def2-TZVPD, with no counterpoise correction. ωB97M-V is the main method, and each molecule has the spin that is lowest in it. Open shells are unrestricted, and so is a singlet saddle, pair's complex or molecule with a partly filled d shell, where ωB97X-D3(BJ) finds that lower. Those states were tested for stability only in that functional, from which the others start. The d⁰ molecules of Cr, Ru and Os were tested too, unless a doubt says otherwise, but are taken as open shells only where all four functionals prefer that by 8 kJ/mol or more, since exact exchange favours it. Other singlet molecules are restricted and untested. r²SCAN has no exact exchange, and usually puts barriers too low. Spin–orbit coupling is left out, but for the levels of free O, OH and halogen atoms, which are from separate first-order PBE0 runs in our DFT code.", "thermal_terms": "Ideal gases at 1 bar, of rigid rotors with unscaled harmonic vibrations, each in one conformer. The entropy of modes under about 100 cm⁻¹ is damped by Grimme's formula. All the methods share these terms.", "rates": "Transition-state theory from the free reactants over each saddle, with Eckart's tunnelling. That is in series with their meeting, as hard spheres 5 Å across, and with the products' parting, by detailed balance with such a meeting (or for a single product, with its falling apart at kT/h). They're forward rates, in the limit of high pressure, with any complex in a steady state. An error of 10 kJ/mol changes one eightfold at 300 °C. The shared entropies' error can be tenfold too, and isn't in the spread."}, "known_errors": ["Against measurements on small molecules, ωB97M-V missed three of our five marks. Its reaction enthalpies are off by 7 kJ/mol on average (8%) in 27 cases with no transition metal, which passed, and by 20 (24%) in 14 with one, which missed. Its 16 rates of abstraction are off threefold on average, which passed. Its 12 other rates are off twentyfold, and their changes between like cases by 106%, which missed. The worst are its only two of transition metals: Ti(NMe2)4 with NH3 is ten million times too slow, for no known reason, and Fe(CO)4 with H2, which changes spin, 20,000 times too fast. Its 20 activation energies are off by 7 kJ/mol (42%), which missed. In that order CCSD(T), which lacks that Ti case, is off by 6%, 16%, elevenfold, eightfold and 21%. Four more cases have no calculated rate. Nearly all the rates are of silanes and germanes, and none is of Mo, W, Ru, Rh or Ir, nor of an exchange between centres, a silylation, an addition to an oxo or a transfer of O.", "In 47 random cases with a rate, most of them small, a separate search from other random starts gave one over ten times higher in 1 (2%), by 300,000 times, and over ten times lower in 2.", "DFT refines only the potential's lowest saddle for a stage, unless that fails. "], "molecules": {"Mo((CH3)3CN)2Cl2": {"spin": "singlet", "charges_e": ["Mo +0.70"], "dipole_D": 4.98, "symmetry_number": 2}, "SiH4": {"spin": "singlet", "reacting_bonds": ["H–Si 1.48 Å, order 0.96"], "dipole_D": 0.0, "symmetry_number": 12}, "Mo((CH3)3CNH)((CH3)3CN)(SiH3)Cl2": {"spin": "singlet", "reacting_bonds": ["Mo–Si 2.52 Å, order 0.90", "H–N 1.01 Å, order 0.95"], "charges_e": ["Mo +0.61"], "dipole_D": 6.04, "symmetry_number": 1}}, "the_parted_bond_in_the_product": "H–Si 3.48 Å, order 0.00", "reaction_enthalpy_at_298_K_kJ_mol": {"ωB97M-V": -17.4, "PW6B95-D3(BJ)": -13.4, "PBE0-D3(BJ)": -18.3, "r²SCAN-D4": 1.4, "range": "19.7 kJ/mol, 156% of their mean size", "signs": "too near zero to tell"}, "of_which_zero_point_kJ_mol": 17.6, "reaction_entropy_at_298_K_J_mol_K": -152.3, "ωB97M-V_reaction_free_energy_at_1_bar_kJ_mol": {"100 °C": 39.5, "200 °C": 54.5, "300 °C": 69.3, "400 °C": 83.8}, "paths": [{"whole_spin": "singlet", "tries": 200, "path": "The lowest found. A lower one may exist.", "stages": [{"saddle_between": "the reactants' complex and the product, by descents on the potential, whose saddle is like this one", "imaginary_mode_cm-1": "1219i", "enthalpy_over_the_free_reactants_at_298_K_kJ_mol": {"ωB97M-V": 121.5, "PW6B95-D3(BJ)": 116.4, "PBE0-D3(BJ)": 106.3, "r²SCAN-D4": 117.2, "range": "15.2 kJ/mol, 13% of their mean size", "signs": "agree"}, "of_which_zero_point_kJ_mol": 3.1, "entropy_at_298_K_J_mol_K": -156.5, "parting": ["H–Si 1.92 Å, order 0.30"], "forming": ["Mo–Si 2.61 Å, order 0.73", "H–N 1.40 Å, order 0.34"], "other_bonds_between_the_two": ["Mo–H 1.79 Å, order 0.31", "Cl–Si 2.86 Å, order 0.13"], "charge_on_the_first_reactants_atoms_e": 0.0, "structure_Å": "Mo 0.00 0.00 0.00; C -1.35 3.70 -1.09; H -1.37 4.80 -0.97; H -2.37 3.35 -1.28; H -0.74 3.48 -1.98; C -0.76 3.04 0.16; C -1.63 3.32 1.39; H -2.66 2.96 1.22; H -1.23 2.80 2.27; H -1.66 4.40 1.59; C 0.68 3.50 0.40; H 1.31 3.27 -0.48; H 0.71 4.59 0.57; H 1.10 2.99 1.27; N -0.82 1.59 -0.02; C 2.95 0.55 2.50; H 3.97 0.49 2.91; H 2.30 -0.13 3.07; H 2.58 1.57 2.62; C 2.96 0.15 1.01; C 3.78 1.14 0.18; H 3.38 2.16 0.28; H 3.77 0.86 -0.89; H 4.83 1.14 0.52; C 3.48 -1.28 0.83; H 4.52 -1.36 1.19; H 3.45 -1.57 -0.23; H 2.86 -1.99 1.41; N 1.59 0.18 0.56; Cl -0.76 -1.73 -1.47; Cl -0.88 -1.36 1.68; Si 1.00 0.32 -2.39; H 0.04 0.31 -3.52; H 1.94 -0.82 -2.43; H -0.19 1.28 -1.23; H 1.83 1.56 -2.52"}]}], "rates": {"°C": [100, 200, 300, 400], "log10_rate_constant_cm3_per_molecule_and_s": {"ωB97M-V": [-31.1, -27.5, -25.1, -23.4], "PW6B95-D3(BJ)": [-30.4, -27.0, -24.6, -23.0], "PBE0-D3(BJ)": [-29.0, -25.9, -23.7, -22.2], "r²SCAN-D4": [-30.5, -27.1, -24.7, -23.0], "range": [2.1, 1.6, 1.4, 1.2]}, "ωB97M-V_log10_chance_per_collision": [-21.7, -18.2, -15.8, -14.1], "ωB97M-V_limited_at_300_°C_by": "a saddle", "ωB97M-V_tunnelling_factor_at_the_highest_saddle": [3.1, 1.9, 1.5, 1.4]}, "doubts": ["A single product has to lose its energy in collisions, so at a reactor's low pressure the rate can be far lower, or the product may fall apart in another way."], "run_times": ["search over shapes, conformers and spins, with the learned potential OrbMol-v2, 2 runs (31 to 36 atoms): 95 to 233 s each on 16 vCPUs (AMD EPYC, Intel Xeon).", "ωB97X-D3(BJ) relaxations and vibrations, and single points in four functionals, in PySCF (31 atoms): 3,933 s on 16 vCPUs (AMD EPYC).", "search over shapes, conformers and spins, with the learned potential OrbMol-v2 (5 atoms): 13 s on 4 vCPUs (Intel Xeon).", "ωB97X-D3(BJ) relaxations and vibrations, and single points in four functionals, in PySCF (5 atoms): 24 s on 4 vCPUs (AMD EPYC).", "ωB97X-D3(BJ) relaxations and vibrations, and single points in four functionals, in PySCF (36 atoms): 5,628 s on 32 vCPUs (AMD EPYC).", "search for a reaction's path, with the learned potential OrbMol-v2, 2 runs (36 atoms): 1,400 to 2,229 s each on 16 vCPUs (AMD EPYC, Intel Xeon).", "ωB97X-D3(BJ) saddle search and vibrations, and single points in four functionals, in PySCF (36 atoms): 5,594 s on 32 vCPUs (AMD EPYC)."]}